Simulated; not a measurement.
{"formula": "La2Rh5Sb2", "space_group": "P4/mmm", "property": "Bader charges", "method": {"name": "r²SCAN, with Bader's analysis of the density", "program": "our DFT code", "known_error": "In our tests on over 100 crystals, our DFT code's and VASP's mean charges of an element differed by 0.01 e in the median, and by about 0.3 e at most, in perchlorates, where our DFT code's match a calculation with all the electrons."}, "notes": ["Sites are numbered by element in the order of the structure's list, and are given only where an element's atoms differ by 0.05 e or more.", "A Bader charge is not an oxidation state: in a salt it's usually smaller, and in an alloy it also counts how the atoms share the space.", "Our own script averages the atoms' charges, and gives any maximum of the density on a bond between two like atoms of a non-metal or metalloid to those atoms.", "Electrons between the atoms, as in an electride, count as an atom's unless the density has a maximum there.", "The values leave out spin–orbit coupling."], "values": {"mean_charges_e": {"La": 1.55, "Rh": -0.64, "Sb": 0.04}, "charges_of_unlike_sites_e": {"La1": 1.44, "La2": 1.67, "Rh1": -0.52, "Rh2": -0.67}, "mean_basin_volumes_Å3": {"La": 20.5, "Rh": 19.8, "Sb": 21.4}}, "structure": {"cell": {"a": 4.477, "c": 9.121}, "sites": [["La", "1a", 0, 0, 0], ["La", "1b", 0, 0, 0.5], ["Rh", "1c", 0.5, 0.5, 0], ["Rh", "4i", 0, 0.5, 0.2144], ["Sb", "2h", 0.5, 0.5, 0.3384]], "relaxed_in": "r²SCAN", "starting_structure": "a guess, made by putting other elements into a known structure and scaling its cell"}, "ground_state": {"method": "r²SCAN", "program": "our DFT code", "energy_above_hull_meV_per_atom": 148, "magnetic_order": "none"}, "run_times": {"this_property": ["Our DFT code, r²SCAN single point with Bader charges (9 atoms, 486 k-points): 25 s on 4 vCPUs (AMD EPYC)."]}}